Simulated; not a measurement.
{"formula": "Sc3Ir3Ge2Si", "space_group": "P-62m", "property": "orbital make-up of the electronic states", "method": {"name": "r²SCAN, with Löwdin's projections of the states", "program": "our DFT code", "known_error": "In our tests on 61 crystals, our DFT code and VASP agreed within 0.05 eV on a centre and 1 point on a share nine times in ten, but another choice of orbitals often changes a share by 10 to 60% of itself, and typically moves a centre by 0.1 eV, or by 0.3 for an early metal's d and 0.7 for a metal's p."}, "notes": ["Our DFT code projects the states on free atoms' orbitals, made orthogonal by Löwdin's method, and our own script averages over energy, so counts and shares are approximate.", "A shell's centre is the mean energy of the middle 80% of its filled states, over all its element's atoms, and its marks are the means around their 10% and 90% points. Its count includes its share of the bonds, so a formally empty shell has one too.", "Energies are from the Fermi level, and states are counted down to −12 eV, or −17 for Sc 3d, Ge 4s, Ge 4p and Si 3p. A shell may have gaps between its marks, so its centre is a mean and needn't be a level. Weight in a distant band can pull a mark far out, and the centre too.", "Densities of states are of both spins, and are converged to about 5%, except beside narrow peaks and in dips. Those at the Fermi level are averaged over about 0.1 eV, so beside a steep edge they take in its tail.", "The rest of the states lies in shells that aren't named, such as most elements' outer s, or in no orbital, as between the atoms. Most metals' empty p shells aren't projected on, so their neighbours' counts and shares take in part of that weight.", "The d shell of Sc is wide enough to take in part of the neighbours' states, so its weight in the filled states and at the Fermi level can be too high.", "These states are calculated without spin–orbit coupling, which would split Ir 5d."], "values": {"filled_shells": {"Sc 3d": {"electrons_per_atom": 1.9, "centre_eV": -2.55, "lower_mark_eV": -6.9, "upper_mark_eV": -0.6}, "Ir 5d": {"electrons_per_atom": 8.1, "centre_eV": -3.31, "lower_mark_eV": -5.7, "upper_mark_eV": -1.4}, "Ge 4s": {"electrons_per_atom": 1.4, "centre_eV": -9.48, "lower_mark_eV": -10.4, "upper_mark_eV": -6.0}, "Ge 4p": {"electrons_per_atom": 3.2, "centre_eV": -3.31, "lower_mark_eV": -5.6, "upper_mark_eV": -1.0}, "Si 3p": {"electrons_per_atom": 2.9, "centre_eV": -4.73, "lower_mark_eV": -6.9, "upper_mark_eV": -1.2}}, "states_at_the_fermi_level_per_eV_per_atom": 0.25, "mean_states_per_eV_per_atom_in_ranges_from_the_fermi_level": {"−1.5 to 0 eV": 0.51, "−0.3 to 0 eV": 0.28, "0 to 0.3 eV": 0.25, "0 to 1.5 eV": 0.48}, "shares_at_the_fermi_level_percent": {"Sc 3d": 39, "Ir 5d": 34, "Si 3p": 9, "Ge 4p": 9, "the rest": 9}, "states_at_the_fermi_level_per_eV_per_atom_of_its_element": {"Sc 3d": 0.29, "Ir 5d": 0.25, "Ge 4s": 0.004, "Ge 4p": 0.097, "Si 3p": 0.21}}, "structure": {"cell": {"a": 6.645, "c": 3.779}, "sites": [["Sc", "3f", 0.414, 0, 0], ["Ir", "3g", 0.7589, 0, 0.5], ["Ge", "2d", "1/3", "2/3", 0.5], ["Si", "1a", 0, 0, 0]], "relaxed_in": "r²SCAN", "starting_structure": "a guess, made by putting other elements into another crystal's structure, and relaxing or resizing it with learned potentials"}, "ground_state": {"method": "r²SCAN", "program": "our DFT code", "energy_above_hull_meV_per_atom": 0, "magnetic_order": "none"}, "notes_on_the_results": {"notes": ["Within 1.5 eV of the Fermi level the density of states, per eV and atom and averaged over about 0.1 eV, is highest (0.81) at −1.35 eV. Within 1.5 eV of the Fermi level it is lowest (0.23) at +0.10 eV."]}, "run_times": {"this_property": ["Our DFT code, r²SCAN single point with density of states (9 atoms, 324 k-points, 2,448-point k-mesh for the density of states): 24 s on 16 vCPUs (AMD EPYC)."]}}